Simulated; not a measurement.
{"formula": "AgP10", "space_group": "P-1", "property": "orbital make-up of the electronic states", "method": {"name": "r²SCAN+rVV10, with Löwdin's projections of the states", "program": "our DFT code", "known_error": "In our tests on 61 crystals, our DFT code and VASP agreed within 0.05 eV on a centre and 1 point on a share nine times in ten, but another choice of orbitals often changes a share by 10 to 60% of itself, and typically moves a centre by 0.1 eV, or by 0.3 for an early metal's d and 0.7 for a metal's p."}, "notes": ["Our DFT code projects the states on free atoms' orbitals, made orthogonal by Löwdin's method, and our own script averages over energy, so counts and shares are approximate.", "A shell's centre is the mean energy of the middle 80% of its filled states, over all its element's atoms, and its marks are the means around their 10% and 90% points. Its count includes its share of the bonds, so a formally empty shell has one too.", "Energies are from the valence-band top, and states are counted down to −12 eV, or −17 for P 3p. A shell may have gaps between its marks, so its centre is a mean and needn't be a level. Weight in a distant band can pull a mark far out, and the centre too.", "The shares of the highest filled and the lowest empty state are means over any states that are degenerate with them. Those within 0.3 eV can differ, since a flatter band nearby can outweigh that state.", "The rest of the states lies in shells that aren't named, such as most elements' outer s, or in no orbital, as between the atoms. Most metals' empty p shells aren't projected on, so their neighbours' counts and shares take in part of that weight.", "The remaining notes are on the crystal's structure and ground state.", "The gap in r²SCAN+rVV10 is typically 20 to 30% too narrow, by our tests."], "structure": {"cell": {"a": 7.45, "b": 11.7, "c": 12.007, "alpha": 67.09, "beta": 83.94, "gamma": 84.68}, "sites": [["Ag", "2i", 0.2275, 0.1263, 0.4631], ["Ag", "2i", 0.2226, 0.8252, 0.7658], ["P", "2i", 0.0644, 0.3094, 0.9142], ["P", "2i", 0.0625, 0.5402, 0.686], ["P", "2i", 0.0729, 0.8213, 0.4548], ["P", "2i", 0.0796, 0.0905, 0.1885], ["P", "2i", 0.1712, 0.8885, 0.2583], ["P", "2i", 0.1759, 0.6246, 0.497], ["P", "2i", 0.1811, 0.1189, -0.0008], ["P", "2i", 0.1919, 0.3515, 0.7296], ["P", "2i", 0.2227, 0.4265, 0.9752], ["P", "2i", 0.2304, 0.5996, 0.7952], ["P", "2i", 0.2482, 0.2005, 0.2389], ["P", "2i", 0.2459, 0.896, 0.5387], ["P", "2i", 0.4679, 0.9012, 0.2655], ["P", "2i", 0.4712, 0.6367, 0.5131], ["P", "2i", 0.4781, 0.1425, 0.006], ["P", "2i", 0.4974, 0.4269, 0.2912], ["P", "2i", 0.5021, 0.6556, 0.0583], ["P", "2i", 0.5042, 0.1617, 0.5359], ["P", "2i", 0.4915, 0.3743, 0.7497], ["P", "2i", 0.5055, 0.893, 0.8004]], "relaxed_in": "r²SCAN+rVV10", "starting_structure": "a guess, made by putting other elements into another crystal's structure, and relaxing or resizing it with learned potentials"}, "values": {"filled_shells": {"Ag 4d": {"electrons_per_atom": 9.8, "centre_eV": -4.6, "lower_mark_eV": -5.7, "upper_mark_eV": -2.6}, "P 3p": {"electrons_per_atom": 3.4, "centre_eV": -4.39, "lower_mark_eV": -10.4, "upper_mark_eV": -1.3}}, "shares_within_0.3_eV_of_the_valence_band_top_percent": {"P 3p": 84, "Ag 4d": 9, "the rest": 7}, "shares_within_0.3_eV_of_the_conduction_band_bottom_percent": {"P 3p": 69, "Ag 4d": 1, "the rest": 30}, "shares_of_the_highest_filled_state_percent": {"P 3p": 85, "Ag 4d": 9, "the rest": 6}, "shares_of_the_lowest_empty_state_percent": {"P 3p": 73, "Ag 4d": 1, "the rest": 26}}, "ground_state": {"method": "r²SCAN+rVV10", "program": "our DFT code", "energy_above_hull_meV_per_atom": 4, "magnetic_order": "none"}, "run_times": {"this_property": ["Our DFT code, r²SCAN+rVV10 single point with density of states (44 atoms, 36 k-points, 240-point k-mesh for the density of states): 3.7 min on 16 vCPUs (AMD EPYC)."]}}